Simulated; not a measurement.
{"material": "Fm-3m NdSb(100) on I-4 BPO₄(100)", "family": "metals on semiconductors and insulators", "design": {"substrate": "BPO4", "film": "NdSb", "fit": 1}, "method": "One abrupt interface between two stoichiometric slabs in vacuum, at 0 K, with the film strained to the substrate. Indices are on the axes of each space group's standard setting. Each crystal was relaxed beforehand in r²SCAN+rVV10 in VASP. The learned potential PET-MAD ranked its faces and endings, and with D3 chose the arrangement, and but for magnetic metals and some other magnets set the film's thinning and inner displacements and each slab's far face, which DFT holds as they are. r²SCAN+rVV10 in our DFT code (PAW, 480 eV, dipole correction) relaxed up to 6 Å on each side of the interface, and the same atoms of each slab alone, for up to three pairs of endings. The values are those of the pair with the highest work of separation less the cost of its two cuts, which is the potential's less what the bare slabs gain in DFT. Band edges are those of the unstrained bulk crystals in HSE06, plus any spin–orbit shift from r²SCAN in VASP, lined up by the atoms' potentials in each slab's middle, and followed to the interface along any field there.", "check_against_measurements": {"summary": "The barriers were compared with published measurements on 249 pairs, whatever face was measured and with a pair's two barriers related by its measured gap, and were 0.45 eV off for electrons and 0.53 for holes (root mean square), with the largest misses on wide gaps. Their differences between two substrates under one metal beat predicting none, though for electrons only narrowly without the gaps of over 5 eV, but those between two metals on one substrate didn't: they were 0.44 eV off against 0.38, though 70% of those measured at 0.2 eV or more had the right sign. The works were compared with those of 62 pairs, mostly from liquid drops on ceramics or glass and then raised by 28% (the median by which the solid metals' calculated surface energies exceed their liquids' measured surface tensions), and were 0.76 J/m² too high on average, most of all on nitrides, SiC and diamond, and their differences were worse than predicting none (1.04 against 0.54 J/m²). The dipole is unchecked. Where two metals' barriers were calculated to differ by 0.65 eV or more, the measured difference was typically a third of that, so a ranking of metals is the calculation's, and may not hold in real contacts. The 25 electron barriers that were calculated at 0.6 eV or less, with 1.5 eV or more for holes, were 0.5 eV too low on average. About a fifth of the library was added after this comparison: most of its magnets, ordered alloys and semimetals, every crystal of over 24 atoms, and those with Pr, Nd or a noble gas. Eleven electron barriers with those metals, seven of them Cr's, were then 0.77 eV off, or 0.43 without Cr on BN, which was 2.2 eV too low. Three more were stopped unfinished.", "properties": {"electron barrier": {"bar": "missed, with an error in a change of substrate of 0.63 eV, against a bar of 0.40 and 1.31 for predicting no change", "least_change_taken_as_resolved": "0.65 eV"}, "hole barrier": {"bar": "missed, with an error in a change of substrate of 0.80 eV, against a bar of 0.40 and 1.71 for predicting no change", "least_change_taken_as_resolved": "0.8 eV"}}, "failed": {"a barrier's change between two metals on one substrate": "an error of 0.44 eV, against a bar of 0.40 and 0.38 for predicting no change", "work of separation": "an error in a change of 1.04 J/m², against a bar of 0.45 and 0.54 for predicting no change"}}, "known_limit": "Against measurements of liquid metals on crystals with a gap, this method's works of separation did worse than predicting no change. They are those of ideal, clean faces, and can be many times the measured ones, above all on diamond, SiC and nitrides. Our DFT code often warns that a k-mesh, which is shifted off Γ, lacks the crystal's symmetry. For 107 bulk crystals with that warning, the HSE06 gaps were within 0.1 eV of VASP's. Its effect on the slabs is untested.", "warnings": ["The 4f electrons of Nd are held in the core, as for a trivalent atom, by pslibrary's PAW files with an added f projector that was set by agreement with VASP.", "Nothing tests how far the two crystals would react in time, or whether this interface could be grown. Other faces, endings or oxygen contents can give very different values."], "caution": "Some of these results are doubtful; see the notes after them.", "substrate": {"formula": "BPO4", "space_group": "I-4", "lattice_lengths_A": [4.308, 4.308, 6.648], "face": "(100)", "cells_in_the_ending": 1, "outer_planes_before_relaxing": "O, O at 0.5 Å, BP at 1.1 Å, O at 1.7 Å (the cut goes through a plane of O₂, and leaves it partly filled, with O)", "on_the_relaxed_bare_face": "each element's outermost atom lies at a depth of 0.0 Å for O, 1.0 Å for P and 1.5 Å for B", "hse06_gap_eV": 9.64, "r2scan_rvv10_gap_without_spin_orbit_coupling_eV": 8.28, "spin_orbit_coupling_included": false, "bare_ionisation_energy_eV": 11.68, "bare_electron_affinity_eV": 2.04}, "film": {"formula": "NdSb", "space_group": "Fm-3m", "lattice_lengths_A": [6.386, 6.386, 6.386], "face": "(100)", "cells_in_the_ending": 1, "outer_planes_before_relaxing": "NdSb, NdSb at 3.2 Å", "on_the_relaxed_bare_face": "each element's outermost atom lies at a depth of 0.0 Å for Sb and 0.2 Å for Nd", "note": "The lattice lengths are the unstrained crystal's, and the bare levels the strained film's.", "bare_work_function_eV": 3.98}, "fit": "3 cells of NdSb(100) on 2 of BPO₄(100), with [011] along [010], in 57.3 Å² and 132 atoms; the film is strained by −1.8% and −4.6% in the plane and +0.5% along its normal", "values": {"electron_barrier_eV": 1.14, "hole_barrier_eV": 8.49, "work_of_separation_J_per_m2": 0.34, "shortest_distance_across_A": 2.68, "interface_dipole_eV": 0.79}, "standard_errors": {}, "definitions": {"electron_barrier_eV": "The substrate's conduction edge less the Fermi level.", "hole_barrier_eV": "The Fermi level less the substrate's valence edge.", "work_of_separation_J_per_m2": "The energy to part the interface into two relaxed slabs, with the film still strained.", "shortest_distance_across_A": "The shortest distance between an atom of the substrate and one of the film.", "interface_dipole_eV": "How far joining raises the film's levels against the substrate's, from where a common vacuum level puts them."}, "search": ["the learned potential PET-MAD, with D3's dispersion, relaxed 32 placings, and has a work of separation of 0.89 J/m² for this one", "BPO₄ ends, before relaxing and in one cell of its face, in O, O at 0.5 Å, BP at 1.1 Å, O at 1.7 Å (the cut goes through a plane of O₂, and leaves it partly filled, with O)", "NdSb ends, before relaxing and in one cell of its face, in NdSb, NdSb at 3.2 Å", "the potential has no spin, and was given La in place of Nd"], "other_endings": [], "bonding": "shortest distance across 2.68 Å (Nd–O, the film's atom first); contacts within 1.17 times their covalent radii and 0.7 Å of both atoms' shortest: Nd–O 3.5 per nm² at 2.68–2.71 Å", "structure": {"cell_A": [[4.308, 0.0, 0.0], [0.0, 13.297, 0.0], [0.0, 0.0, 46.08]], "symbols": "O O B P O O O O B P O O O O B P O O O O B P O O O O B P O O O O B P O O O O B P O O O O B P O O O O B P O O O O B P O O O O B P O O O O B P O O O O B P O O O O B P O O O O B P O O O O B P O O O O B P O O O O B P O O Nd Sb Nd Sb Nd Sb Nd Sb Nd Sb Nd Sb Nd Sb Nd Sb Nd Sb Nd Sb Nd Sb Nd Sb", "substrate_atoms": 108, "positions_from_the_learned_potential_A": [[2.77, 2.58, 6.87], [0.93, 0.88, 7.47], [0.09, 0.28, 8.36], [2.16, 1.77, 7.9], [3.11, 0.65, 8.56], [0.59, 5.86, 9.09], [1.56, 2.47, 9.17], [3.19, 4.14, 9.58], [2.15, 3.3, 10.17], [4.29, 4.97, 10.22], [1.11, 4.14, 10.8], [2.77, 2.51, 11.25], [3.69, 5.83, 11.33], [1.04, 0.82, 11.75], [4.31, 0.0, 12.37], [2.15, 1.67, 12.37], [3.27, 0.82, 12.99], [0.62, 5.83, 13.41], [1.53, 2.51, 13.49], [3.2, 4.14, 13.91], [2.15, 3.32, 14.53], [0.0, 4.99, 14.53], [1.11, 4.14, 15.15], [2.77, 2.51, 15.57], [3.69, 5.83, 15.64], [1.04, 0.82, 16.06], [0.0, 0.0, 16.68], [2.15, 1.66, 16.68], [3.27, 0.82, 17.3], [0.62, 5.83, 17.72], [1.53, 2.51, 17.79], [3.2, 4.14, 18.22], [2.15, 3.32, 18.84], [0.0, 4.99, 18.84], [1.11, 4.14, 19.45], [2.77, 2.51, 19.88], [3.69, 5.83, 19.95], [1.04, 0.82, 20.37], [4.3, 0.0, 20.96], [2.16, 1.65, 20.97], [3.27, 0.81, 21.62], [0.65, 5.82, 22.01], [1.53, 2.47, 22.12], [3.22, 4.1, 22.47], [2.17, 3.29, 23.11], [0.05, 4.92, 23.05], [1.15, 4.12, 23.74], [2.8, 2.51, 24.18], [3.72, 5.76, 24.22], [1.23, 0.7, 24.82], [4.25, 0.3, 24.99], [2.2, 1.81, 25.41], [3.42, 0.95, 25.88], [1.62, 2.64, 26.47], [2.77, 9.22, 6.87], [0.93, 7.53, 7.47], [0.09, 6.93, 8.36], [2.16, 8.42, 7.9], [3.11, 7.3, 8.56], [0.59, 12.5, 9.09], [1.56, 9.12, 9.17], [3.19, 10.79, 9.58], [2.15, 9.95, 10.17], [4.29, 11.62, 10.22], [1.11, 10.79, 10.8], [2.77, 9.15, 11.25], [3.69, 12.48, 11.33], [1.04, 7.46, 11.75], [4.31, 6.65, 12.37], [2.15, 8.31, 12.37], [3.27, 7.47, 12.99], [0.62, 12.48, 13.41], [1.53, 9.15, 13.49], [3.2, 10.79, 13.91], [2.15, 9.97, 14.53], [0.0, 11.63, 14.53], [1.11, 10.79, 15.15], [2.77, 9.15, 15.57], [3.69, 12.48, 15.64], [1.04, 7.47, 16.06], [0.0, 6.65, 16.68], [2.15, 8.31, 16.68], [3.27, 7.47, 17.3], [0.62, 12.48, 17.72], [1.53, 9.15, 17.79], [3.2, 10.79, 18.22], [2.15, 9.97, 18.84], [0.0, 11.63, 18.84], [1.11, 10.79, 19.45], [2.77, 9.15, 19.88], [3.69, 12.48, 19.95], [1.04, 7.47, 20.37], [4.3, 6.65, 20.95], [2.16, 8.31, 20.98], [3.27, 7.46, 21.62], [0.62, 12.47, 22.04], [1.54, 9.13, 22.15], [3.15, 10.8, 22.61], [2.11, 9.95, 23.19], [0.01, 11.63, 23.14], [1.07, 10.77, 23.82], [2.7, 9.16, 24.3], [3.74, 12.54, 24.3], [1.27, 7.15, 24.69], [4.29, 6.78, 24.91], [2.19, 8.24, 25.41], [3.49, 7.44, 25.81], [1.56, 8.78, 26.62], [3.72, 1.27, 39.04], [1.57, 3.49, 39.21], [1.57, 3.48, 35.85], [3.72, 1.26, 35.83], [3.72, 1.31, 32.58], [1.56, 3.51, 32.56], [1.57, 3.44, 28.86], [3.72, 1.27, 29.4], [3.72, 10.13, 39.04], [1.57, 12.35, 39.21], [1.57, 12.34, 35.85], [3.72, 10.13, 35.83], [3.72, 10.11, 32.58], [1.56, 12.35, 32.67], [1.57, 12.37, 29.5], [3.72, 10.17, 29.39], [3.72, 5.7, 39.04], [1.57, 7.92, 39.21], [1.57, 7.91, 35.85], [3.72, 5.7, 35.83], [3.72, 5.7, 32.42], [1.56, 7.9, 32.55], [1.56, 7.99, 29.0], [3.72, 5.7, 29.13]], "relaxed_positions_A": [[2.77, 2.58, 6.87], [0.93, 0.88, 7.47], [0.09, 0.28, 8.36], [2.16, 1.77, 7.9], [3.11, 0.65, 8.56], [0.59, 5.86, 9.09], [1.56, 2.47, 9.17], [3.19, 4.14, 9.58], [2.15, 3.3, 10.17], [4.29, 4.97, 10.22], [1.11, 4.14, 10.8], [2.77, 2.51, 11.25], [3.69, 5.83, 11.33], [1.04, 0.82, 11.75], [4.31, 0.0, 12.37], [2.15, 1.67, 12.37], [3.27, 0.82, 12.99], [0.62, 5.83, 13.41], [1.53, 2.51, 13.49], [3.2, 4.14, 13.91], [2.15, 3.32, 14.53], [0.0, 4.99, 14.53], [1.11, 4.14, 15.15], [2.77, 2.51, 15.57], [3.69, 5.83, 15.64], [1.04, 0.82, 16.06], [0.0, 0.0, 16.68], [2.15, 1.66, 16.68], [3.27, 0.82, 17.3], [0.62, 5.83, 17.72], [1.53, 2.51, 17.79], [3.2, 4.14, 18.22], [2.15, 3.32, 18.84], [0.0, 4.99, 18.84], [1.11, 4.14, 19.45], [2.77, 2.51, 19.88], [3.69, 5.83, 19.95], [1.04, 0.82, 20.37], [4.31, -0.0, 20.99], [2.16, 1.66, 20.99], [3.27, 0.81, 21.61], [0.64, 5.82, 22.01], [1.53, 2.49, 22.11], [3.23, 4.11, 22.5], [2.18, 3.29, 23.15], [0.04, 4.94, 23.1], [1.16, 4.13, 23.75], [2.79, 2.49, 24.17], [3.74, 5.79, 24.25], [1.21, 0.71, 24.83], [4.24, 0.32, 25.03], [2.18, 1.83, 25.45], [3.39, 0.95, 25.89], [1.59, 2.71, 26.45], [2.77, 9.22, 6.87], [0.93, 7.53, 7.47], [0.09, 6.93, 8.36], [2.16, 8.42, 7.9], [3.11, 7.3, 8.56], [0.59, 12.5, 9.09], [1.56, 9.12, 9.17], [3.19, 10.79, 9.58], [2.15, 9.95, 10.17], [4.29, 11.62, 10.22], [1.11, 10.79, 10.8], [2.77, 9.15, 11.25], [3.69, 12.48, 11.33], [1.04, 7.46, 11.75], [4.31, 6.65, 12.37], [2.15, 8.31, 12.37], [3.27, 7.47, 12.99], [0.62, 12.48, 13.41], [1.53, 9.15, 13.49], [3.2, 10.79, 13.91], [2.15, 9.97, 14.53], [0.0, 11.63, 14.53], [1.11, 10.79, 15.15], [2.77, 9.15, 15.57], [3.69, 12.48, 15.64], [1.04, 7.47, 16.06], [0.0, 6.65, 16.68], [2.15, 8.31, 16.68], [3.27, 7.47, 17.3], [0.62, 12.48, 17.72], [1.53, 9.15, 17.79], [3.2, 10.79, 18.22], [2.15, 9.97, 18.84], [0.0, 11.63, 18.84], [1.11, 10.79, 19.45], [2.77, 9.15, 19.88], [3.69, 12.48, 19.95], [1.04, 7.47, 20.37], [4.31, 6.65, 20.98], [2.15, 8.32, 21.0], [3.27, 7.47, 21.62], [0.61, 12.47, 22.04], [1.53, 9.15, 22.13], [3.15, 10.82, 22.61], [2.12, 9.95, 23.23], [-0.0, 11.64, 23.17], [1.08, 10.79, 23.81], [2.7, 9.14, 24.25], [3.73, 12.55, 24.3], [1.31, 7.14, 24.72], [4.32, 6.81, 24.98], [2.2, 8.27, 25.44], [3.52, 7.52, 25.8], [1.55, 8.88, 26.59], [3.74, 1.33, 38.76], [1.58, 3.55, 38.93], [1.59, 3.54, 35.56], [3.74, 1.33, 35.55], [3.74, 1.35, 32.37], [1.59, 3.55, 32.31], [1.59, 3.51, 29.04], [3.75, 1.29, 29.18], [3.74, 10.2, 38.76], [1.58, 12.41, 38.93], [1.59, 12.41, 35.56], [3.74, 10.19, 35.55], [3.74, 10.17, 32.36], [1.58, 12.41, 32.45], [1.59, 12.41, 29.4], [3.74, 10.26, 29.12], [3.74, 5.76, 38.76], [1.58, 7.98, 38.93], [1.59, 7.97, 35.56], [3.74, 5.76, 35.55], [3.74, 5.75, 32.26], [1.58, 7.96, 32.33], [1.57, 8.04, 29.13], [3.74, 5.77, 28.91]], "largest_force_eV_per_A": 0.077}, "notes_on_the_results": {"warnings": ["BPO₄'s bare levels, and so the dipole, are those of its partly filled plane, and may be far from a real surface's. So may the line-up, where the crystals hardly bond.", "NdSb has few states at its Fermi level, which its faces, strain or doping can therefore move, and it's calculated without spin–orbit coupling."]}, "run_times": ["structure search with the learned potential PET-MAD and D3 (132 atoms): 427 s on 16 vCPUs (AMD EPYC).", "r²SCAN+rVV10 potentials and edges of a bulk crystal in our DFT code (6 atoms): 7 s on 16 vCPUs (AMD EPYC).", "HSE06 band edges of a bulk crystal in our DFT code (6 atoms): 7 s on 16 vCPUs (AMD EPYC).", "r²SCAN+rVV10 relaxation of a slab in our DFT code, 3 runs (24 to 132 atoms): 50 to 436 s each on 16 vCPUs (AMD EPYC).", "r²SCAN+rVV10 single point of a slab in our DFT code (132 atoms): 393 s on 60 vCPUs (Intel Xeon).", "r²SCAN+rVV10 single point of a slab in our DFT code, 2 runs (24 to 108 atoms): 26 to 325 s each on 16 vCPUs (AMD EPYC, Intel Xeon)."]}